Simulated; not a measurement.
{"material": "P-3m1 Er₂O₂Se(0001) on Fddd Sc₂Se₃(001)", "family": "junctions of semiconductors and insulators", "design": {"substrate": "Sc2Se3", "film": "Er2O2Se", "fit": 1}, "method": "One abrupt interface between two stoichiometric slabs in vacuum, at 0 K, with the film strained to the substrate. Indices are on the axes of each space group's standard setting. Each crystal was relaxed beforehand in r²SCAN+rVV10 in VASP. The learned potential PET-MAD ranked its faces and endings, and with D3 chose the arrangement, and but for magnetic metals and some other magnets set the film's thinning and inner displacements and each slab's far face, which DFT holds as they are. r²SCAN+rVV10 in our DFT code (PAW, 480 eV, dipole correction) relaxed up to 6 Å on each side of the interface, and the same atoms of each slab alone, for up to three pairs of endings. The values are those of the pair with the highest work of separation less the cost of its two cuts, which is the potential's less what the bare slabs gain in DFT. Band edges are those of the unstrained bulk crystals in HSE06, plus any spin–orbit shift from r²SCAN in VASP, lined up by the atoms' potentials in each slab's middle, and followed to the interface along any field there.", "check_against_measurements": {"summary": "The valence offsets were compared with published measurements on 103 pairs, whatever face was measured, and the conduction offsets on 40, many of them derived from measured gaps. They were 0.91 and 0.93 eV off (root mean square). Half of the valence offsets were within 0.38 eV, but 19 missed by over 1 eV, and the worst by 3.9 eV. Sorted afterwards, those with a face that is said to be made neutral by a partly filled plane, or with a warning of a field, did no better than predicting no change, and those with a gap of over 6 eV were about 1.2 eV off. The work and the dipole are unchecked. About a fifth of the library was added after this comparison: most of its magnets, ordered alloys and semimetals, every crystal of over 24 atoms, and those with Pr, Nd or a noble gas.", "properties": {"valence offset": {"bar": "missed, with a mean error in a change of 0.92 eV, against a bar of 0.35 and 1.76 for predicting no change", "least_change_taken_as_resolved": "0.95 eV"}, "conduction offset": {"bar": "missed, with a mean error in a change of 0.70 eV, against a bar of 0.35 and 1.42 for predicting no change", "least_change_taken_as_resolved": "0.95 eV"}}}, "known_limit": "Where our DFT code holds a lanthanide's 4f shell in the core, it uses pslibrary's PAW files with an added f projector. That projector was set by agreement with VASP, so a repeat in VASP isn't wholly independent. Our DFT code often warns that a k-mesh, which is shifted off Γ, lacks the crystal's symmetry. For 107 bulk crystals with that warning, the HSE06 gaps were within 0.1 eV of VASP's. Its effect on the slabs is untested.", "warnings": ["The 4f electrons of Er are held in the core, as for a trivalent atom, by pslibrary's PAW files with an added f projector that was set by agreement with VASP.", "Nothing tests how far the two crystals would react in time, or whether this interface could be grown. Other faces, endings or oxygen contents can give very different values."], "caution": "Some of these results are doubtful; see the notes after them.", "substrate": {"formula": "Sc2Se3", "space_group": "Fddd", "lattice_lengths_A": [7.689, 10.84, 23.003], "face": "(001)", "cells_in_the_ending": 1, "outer_planes_before_relaxing": "ScSe₂, Sc₂Se₂ at 1.9 Å", "on_the_relaxed_bare_face": "each element's outermost atom lies at a depth of 0.0 Å for Se and 0.3 Å for Sc", "hse06_gap_eV": 1.25, "r2scan_rvv10_gap_without_spin_orbit_coupling_eV": 0.9, "spin_orbit_coupling_included": true, "bare_ionisation_energy_eV": 5.45, "bare_electron_affinity_eV": 4.2}, "film": {"formula": "Er2O2Se", "space_group": "P-3m1", "lattice_lengths_A": [3.767, 3.767, 6.712], "face": "(0001)", "cells_in_the_ending": 1, "outer_planes_before_relaxing": "O, Er at 0.6 Å, Se at 2.5 Å", "on_the_relaxed_bare_face": "each element's outermost atom lies at a depth of 0.0 Å for O, 0.6 Å for Er and 2.5 Å for Se", "note": "The lattice lengths are the unstrained crystal's, and the bare levels the strained film's.", "hse06_gap_eV": 2.97, "r2scan_rvv10_gap_without_spin_orbit_coupling_eV": 2.5, "spin_orbit_coupling_included": true, "bare_ionisation_energy_eV": 4.82, "bare_electron_affinity_eV": 1.85}, "fit": "10 cells of Er₂O₂Se(0001) on 3 of Sc₂Se₃(001), with [1-100] along [110], in 125.0 Å² and 270 atoms; the film is strained by +1.8% and −0.1% in the plane and −0.5% along its normal", "values": {"valence_offset_eV": -0.28, "conduction_offset_eV": 1.45, "work_of_separation_J_per_m2": 0.83, "shortest_distance_across_A": 2.0, "interface_dipole_eV": -0.91, "alignment": "straddling (type I), with the lower conduction edge in Sc₂Se₃ and the higher valence edge in Sc₂Se₃"}, "standard_errors": {}, "definitions": {"valence_offset_eV": "The film's valence edge less the substrate's.", "conduction_offset_eV": "The film's conduction edge less the substrate's.", "work_of_separation_J_per_m2": "The energy to part the interface into two relaxed slabs, with the film still strained.", "shortest_distance_across_A": "The shortest distance between an atom of the substrate and one of the film.", "interface_dipole_eV": "How far joining raises the film's levels against the substrate's, from where a common vacuum level puts them."}, "search": ["the learned potential PET-MAD, with D3's dispersion, relaxed 32 placings, and has a work of separation of 0.83 J/m² for this one", "Sc₂Se₃ ends, before relaxing and in one cell of its face, in ScSe₂, Sc₂Se₂ at 1.9 Å", "Er₂O₂Se ends, before relaxing and in one cell of its face, in O, Er at 0.6 Å, Se at 2.5 Å", "the potential has no spin, and was given Y in place of Er"], "other_endings": [], "bonding": "shortest distance across 2.00 Å (O–Sc, the film's atom first); contacts within 1.17 times their covalent radii and 0.7 Å of both atoms' shortest: O–Sc 2.4 per nm² at 2.00–2.08 Å, Er–Se 4.8 per nm² at 2.91–3.19 Å", "structure": {"cell_A": [[6.645, 0.0, 0.0], [-0.054, 18.814, 0.0], [0.0, 0.0, 56.0]], "symbols": "Sc Se Se Sc Se Se Sc Se Se Sc Sc Se Se Sc Se Se Sc Se Se Sc Sc Se Se Sc Se Se Sc Se Se Sc Sc Se Se Sc Se Se Sc Se Se Sc Sc Se Se Sc Se Se Sc Se Se Sc Sc Se Se Sc Se Se Sc Se Se Sc Sc Se Se Sc Se Se Sc Se Se Sc Sc Se Se Sc Se Se Sc Se Se Sc Sc Se Se Sc Se Se Sc Se Se Sc Sc Se Se Sc Se Se Sc Se Se Sc Sc Se Se Sc Se Se Sc Se Se Sc Sc Se Se Sc Se Se Sc Se Se Sc O Er Se Er O O Er Se Er O O Er Se Er O O Er Se Er O O Er Se Er O O Er Se Er O O Er Se Er O O Er Se Er O O Er Se Er O O Er Se Er O O Er Se Er O O Er Se Er O O Er Se Er O O Er Se Er O O Er Se Er O O Er Se Er O O Er Se Er O O Er Se Er O O Er Se Er O O Er Se Er O O Er Se Er O O Er Se Er O O Er Se Er O O Er Se Er O O Er Se Er O O Er Se Er O O Er Se Er O O Er Se Er O O Er Se Er O O Er Se Er O", "substrate_atoms": 120, "positions_from_the_learned_potential_A": [[4.42, 3.14, 7.4], [6.49, 4.61, 7.03], [2.34, 1.65, 7.03], [1.1, 3.14, 8.89], [5.55, 1.52, 9.03], [3.29, 4.76, 9.04], [5.52, 6.28, 8.9], [2.23, 1.61, 10.85], [6.62, 4.67, 10.84], [4.42, 3.14, 10.94], [1.1, 3.14, 12.79], [3.31, 4.67, 12.82], [5.53, 1.6, 12.82], [6.64, 0.0, 14.68], [-0.0, 4.69, 14.7], [2.2, 1.58, 14.7], [4.42, 3.14, 14.73], [5.57, 1.55, 16.59], [3.28, 4.72, 16.59], [1.1, 3.14, 16.61], [0.0, 0.0, 18.54], [2.18, 1.58, 18.57], [0.02, 4.69, 18.57], [3.32, 0.0, 20.43], [3.3, 4.72, 20.45], [5.54, 1.55, 20.45], [1.1, 3.14, 20.48], [6.63, 4.74, 22.34], [2.21, 1.53, 22.34], [2.2, 6.27, 22.36], [3.26, 18.8, 24.27], [5.52, 1.52, 24.28], [3.3, 4.73, 24.31], [4.43, 3.12, 26.17], [2.17, 1.61, 26.14], [6.6, 4.67, 26.24], [2.15, 6.27, 26.21], [3.32, 4.68, 28.03], [5.54, 1.46, 27.97], [3.19, 0.14, 28.01], [6.62, 9.41, 7.4], [2.05, 10.89, 7.03], [4.54, 7.92, 7.03], [3.29, 9.41, 8.89], [1.1, 7.79, 9.03], [5.48, 11.03, 9.04], [1.07, 12.55, 8.9], [4.42, 7.88, 10.85], [2.17, 10.94, 10.84], [6.62, 9.41, 10.94], [3.3, 9.41, 12.79], [5.51, 10.94, 12.82], [1.08, 7.87, 12.82], [2.2, 6.27, 14.68], [2.19, 10.96, 14.7], [4.4, 7.85, 14.7], [-0.03, 9.41, 14.73], [1.12, 7.82, 16.59], [5.47, 10.99, 16.59], [3.3, 9.41, 16.61], [2.2, 6.27, 18.54], [4.37, 7.85, 18.57], [2.22, 10.96, 18.57], [5.52, 6.27, 20.43], [5.5, 10.99, 20.45], [1.1, 7.82, 20.45], [3.3, 9.41, 20.48], [2.18, 11.01, 22.34], [4.41, 7.8, 22.34], [4.39, 12.54, 22.36], [5.49, 6.26, 24.27], [1.04, 7.79, 24.29], [5.56, 11.01, 24.26], [6.58, 9.43, 26.16], [4.35, 7.85, 26.21], [2.28, 10.88, 26.1], [4.5, 12.59, 26.14], [5.66, 11.12, 28.0], [0.88, 7.82, 28.0], [5.43, 6.24, 28.0], [2.17, 15.68, 7.4], [4.24, 17.16, 7.03], [0.09, 14.2, 7.03], [5.49, 15.68, 8.89], [3.3, 14.06, 9.03], [1.04, 17.3, 9.04], [3.32, 0.01, 8.9], [-0.03, 14.15, 10.85], [4.37, 17.21, 10.84], [2.17, 15.68, 10.94], [5.49, 15.68, 12.79], [1.06, 17.21, 12.82], [3.28, 14.15, 12.82], [4.39, 12.54, 14.68], [4.39, 17.23, 14.7], [6.59, 14.13, 14.7], [2.17, 15.68, 14.73], [3.31, 14.1, 16.59], [1.03, 17.26, 16.59], [5.49, 15.68, 16.61], [4.39, 12.54, 18.54], [6.57, 14.12, 18.57], [4.41, 17.23, 18.57], [1.07, 12.54, 20.43], [1.05, 17.26, 20.45], [3.29, 14.09, 20.45], [5.49, 15.68, 20.48], [4.38, 17.28, 22.34], [-0.04, 14.08, 22.34], [6.64, 0.0, 22.36], [1.11, 12.57, 24.27], [3.3, 14.11, 24.27], [1.08, 17.24, 24.26], [2.17, 15.7, 26.2], [0.08, 14.07, 26.26], [4.33, 17.26, 26.22], [6.56, 18.72, 26.16], [1.08, 17.24, 28.11], [3.32, 14.11, 27.98], [1.36, 12.34, 28.0], [6.31, 8.04, 48.97], [5.19, 9.92, 48.4], [4.09, 8.04, 46.4], [6.31, 8.04, 44.41], [5.18, 9.92, 43.83], [6.32, 8.04, 42.15], [5.2, 9.92, 41.6], [4.09, 8.04, 39.65], [6.31, 8.04, 37.7], [5.18, 9.92, 37.15], [6.32, 8.04, 35.47], [5.2, 9.91, 34.89], [4.14, 7.98, 32.92], [6.44, 8.07, 30.92], [5.18, 9.81, 30.55], [6.3, 11.8, 48.97], [5.18, 13.68, 48.4], [4.08, 11.8, 46.4], [6.3, 11.8, 44.41], [5.17, 13.68, 43.83], [6.31, 11.8, 42.15], [5.19, 13.68, 41.6], [4.08, 11.8, 39.65], [6.3, 11.8, 37.7], [5.17, 13.68, 37.15], [6.31, 11.8, 35.47], [5.19, 13.68, 34.89], [4.05, 11.81, 32.88], [6.23, 11.78, 30.91], [5.26, 13.68, 30.43], [2.99, 9.92, 48.97], [1.87, 11.8, 48.4], [0.77, 9.92, 46.4], [2.98, 9.92, 44.41], [1.86, 11.8, 43.83], [2.99, 9.92, 42.15], [1.87, 11.8, 41.6], [0.77, 9.92, 39.65], [2.98, 9.92, 37.7], [1.86, 11.8, 37.15], [2.99, 9.92, 35.47], [1.86, 11.81, 34.9], [0.8, 9.96, 32.89], [3.06, 9.87, 30.98], [1.77, 11.86, 29.99], [6.29, 15.56, 48.97], [5.17, 17.44, 48.4], [4.07, 15.56, 46.4], [6.28, 15.56, 44.41], [5.16, 17.44, 43.83], [6.3, 15.57, 42.15], [5.17, 17.44, 41.6], [4.07, 15.56, 39.65], [6.29, 15.56, 37.7], [5.16, 17.44, 37.15], [6.3, 15.57, 35.47], [5.17, 17.44, 34.89], [4.1, 15.55, 32.92], [6.29, 15.57, 30.85], [4.99, 17.39, 30.3], [2.97, 13.68, 48.97], [1.85, 15.56, 48.4], [0.76, 13.68, 46.4], [2.97, 13.68, 44.41], [1.85, 15.56, 43.83], [2.98, 13.68, 42.15], [1.86, 15.56, 41.6], [0.76, 13.68, 39.65], [2.97, 13.68, 37.7], [1.85, 15.56, 37.15], [2.98, 13.68, 35.47], [1.86, 15.55, 34.88], [0.76, 13.66, 32.9], [3.03, 13.71, 30.85], [1.84, 15.47, 30.52], [6.34, 0.51, 48.97], [5.21, 2.39, 48.4], [4.12, 0.51, 46.4], [6.33, 0.51, 44.41], [5.21, 2.39, 43.83], [6.34, 0.51, 42.15], [5.22, 2.39, 41.6], [4.12, 0.51, 39.65], [6.33, 0.51, 37.7], [5.21, 2.39, 37.15], [6.34, 0.51, 35.47], [5.22, 2.39, 34.89], [4.07, 0.51, 32.91], [5.96, 0.51, 30.77], [5.15, 2.54, 30.61], [2.96, 17.44, 48.97], [1.9, 0.51, 48.4], [0.74, 17.45, 46.4], [2.96, 17.44, 44.41], [1.89, 0.51, 43.83], [2.97, 17.45, 42.15], [1.9, 0.51, 41.6], [0.74, 17.44, 39.65], [2.96, 17.45, 37.7], [1.89, 0.51, 37.15], [2.97, 17.45, 35.47], [1.9, 0.51, 34.9], [0.67, 17.54, 32.78], [2.91, 17.33, 30.96], [2.7, 0.57, 29.91], [6.32, 4.27, 48.97], [5.2, 6.15, 48.4], [4.1, 4.28, 46.4], [6.32, 4.27, 44.41], [5.2, 6.16, 43.83], [6.33, 4.28, 42.15], [5.21, 6.16, 41.6], [4.1, 4.27, 39.65], [6.32, 4.28, 37.7], [5.2, 6.16, 37.15], [6.33, 4.28, 35.47], [5.21, 6.17, 34.91], [4.08, 4.35, 32.94], [6.33, 4.27, 31.08], [5.33, 6.2, 30.09], [3.01, 2.39, 48.97], [1.89, 4.27, 48.4], [0.79, 2.39, 46.4], [3.0, 2.39, 44.41], [1.88, 4.27, 43.83], [3.01, 2.4, 42.15], [1.89, 4.28, 41.6], [0.79, 2.39, 39.65], [3.0, 2.39, 37.7], [1.88, 4.27, 37.15], [3.01, 2.4, 35.47], [1.88, 4.28, 34.9], [0.78, 2.29, 32.86], [3.01, 2.51, 30.96], [1.77, 4.29, 30.52], [3.0, 6.16, 48.97], [1.88, 8.04, 48.4], [0.78, 6.16, 46.4], [2.99, 6.16, 44.41], [1.87, 8.04, 43.83], [3.0, 6.16, 42.15], [1.88, 8.04, 41.6], [0.78, 6.16, 39.65], [2.99, 6.16, 37.7], [1.87, 8.04, 37.15], [3.0, 6.16, 35.47], [1.89, 8.04, 34.9], [0.78, 6.18, 32.93], [2.98, 6.12, 30.86], [2.04, 8.03, 30.58]], "relaxed_positions_A": [[4.42, 3.14, 7.4], [6.49, 4.61, 7.03], [2.34, 1.65, 7.03], [1.1, 3.14, 8.89], [5.55, 1.52, 9.03], [3.29, 4.76, 9.04], [5.52, 6.28, 8.9], [2.23, 1.61, 10.85], [6.62, 4.67, 10.84], [4.42, 3.14, 10.94], [1.1, 3.14, 12.79], [3.31, 4.67, 12.82], [5.53, 1.6, 12.82], [6.64, 0.0, 14.68], [-0.0, 4.69, 14.7], [2.2, 1.58, 14.7], [4.42, 3.14, 14.73], [5.57, 1.55, 16.59], [3.28, 4.72, 16.59], [1.1, 3.14, 16.61], [0.0, 0.0, 18.54], [2.18, 1.58, 18.57], [0.02, 4.69, 18.57], [3.32, 0.0, 20.43], [3.3, 4.72, 20.45], [5.54, 1.55, 20.45], [1.1, 3.14, 20.48], [6.63, 4.74, 22.34], [2.21, 1.53, 22.34], [2.2, 6.27, 22.36], [3.3, 18.81, 24.27], [5.56, 1.53, 24.3], [3.3, 4.74, 24.31], [4.45, 3.14, 26.17], [2.26, 1.6, 26.17], [6.6, 4.7, 26.23], [2.15, 6.28, 26.22], [3.31, 4.69, 28.03], [5.66, 1.51, 27.97], [3.38, 0.11, 28.0], [6.62, 9.41, 7.4], [2.05, 10.89, 7.03], [4.54, 7.92, 7.03], [3.29, 9.41, 8.89], [1.1, 7.79, 9.03], [5.48, 11.03, 9.04], [1.07, 12.55, 8.9], [4.42, 7.88, 10.85], [2.17, 10.94, 10.84], [6.62, 9.41, 10.94], [3.3, 9.41, 12.79], [5.51, 10.94, 12.82], [1.08, 7.87, 12.82], [2.2, 6.27, 14.68], [2.19, 10.96, 14.7], [4.4, 7.85, 14.7], [-0.03, 9.41, 14.73], [1.12, 7.82, 16.59], [5.47, 10.99, 16.59], [3.3, 9.41, 16.61], [2.2, 6.27, 18.54], [4.37, 7.85, 18.57], [2.22, 10.96, 18.57], [5.52, 6.27, 20.43], [5.5, 10.99, 20.45], [1.1, 7.82, 20.45], [3.3, 9.41, 20.48], [2.18, 11.01, 22.34], [4.41, 7.8, 22.34], [4.39, 12.54, 22.36], [5.49, 6.27, 24.27], [1.04, 7.8, 24.29], [5.56, 11.03, 24.27], [6.59, 9.43, 26.16], [4.35, 7.86, 26.22], [2.27, 10.9, 26.13], [4.5, 12.6, 26.17], [5.65, 11.11, 28.0], [0.86, 7.82, 28.01], [5.41, 6.26, 28.03], [2.17, 15.68, 7.4], [4.24, 17.16, 7.03], [0.09, 14.2, 7.03], [5.49, 15.68, 8.89], [3.3, 14.06, 9.03], [1.04, 17.3, 9.04], [3.32, 0.01, 8.9], [-0.03, 14.15, 10.85], [4.37, 17.21, 10.84], [2.17, 15.68, 10.94], [5.49, 15.68, 12.79], [1.06, 17.21, 12.82], [3.28, 14.15, 12.82], [4.39, 12.54, 14.68], [4.39, 17.23, 14.7], [6.59, 14.13, 14.7], [2.17, 15.68, 14.73], [3.31, 14.1, 16.59], [1.03, 17.26, 16.59], [5.49, 15.68, 16.61], [4.39, 12.54, 18.54], [6.57, 14.12, 18.57], [4.41, 17.23, 18.57], [1.07, 12.54, 20.43], [1.05, 17.26, 20.45], [3.29, 14.09, 20.45], [5.49, 15.68, 20.48], [4.38, 17.28, 22.34], [-0.04, 14.08, 22.34], [6.64, 0.0, 22.36], [1.12, 12.57, 24.28], [3.3, 14.11, 24.28], [1.12, 17.25, 24.28], [2.21, 15.69, 26.23], [0.08, 14.09, 26.27], [4.41, 17.24, 26.19], [6.64, 18.74, 26.17], [1.2, 17.31, 28.17], [3.32, 14.11, 28.0], [1.32, 12.37, 28.03], [6.23, 8.03, 48.87], [5.11, 9.91, 48.3], [4.01, 8.03, 46.3], [6.22, 8.03, 44.3], [5.1, 9.91, 43.72], [6.24, 8.03, 42.04], [5.11, 9.91, 41.49], [4.01, 8.03, 39.54], [6.23, 8.03, 37.6], [5.1, 9.91, 37.05], [6.24, 8.03, 35.37], [5.12, 9.91, 34.82], [4.08, 7.97, 32.89], [6.38, 8.07, 30.93], [5.12, 9.79, 30.55], [6.22, 11.79, 48.87], [5.1, 13.67, 48.3], [4.0, 11.79, 46.3], [6.21, 11.79, 44.3], [5.09, 13.67, 43.72], [6.23, 11.79, 42.04], [5.1, 13.67, 41.49], [4.0, 11.79, 39.54], [6.22, 11.79, 37.6], [5.09, 13.67, 37.05], [6.23, 11.79, 35.37], [5.11, 13.67, 34.81], [3.98, 11.79, 32.86], [6.16, 11.76, 30.91], [5.19, 13.64, 30.47], [2.9, 9.91, 48.87], [1.78, 11.79, 48.3], [0.68, 9.91, 46.3], [2.9, 9.91, 44.3], [1.77, 11.79, 43.72], [2.91, 9.91, 42.04], [1.79, 11.79, 41.49], [0.68, 9.91, 39.54], [2.9, 9.91, 37.6], [1.77, 11.79, 37.05], [2.91, 9.91, 35.37], [1.78, 11.8, 34.82], [0.73, 9.94, 32.87], [3.03, 9.82, 31.02], [1.69, 11.91, 30.02], [6.21, 15.55, 48.87], [5.09, 17.43, 48.3], [3.99, 15.55, 46.3], [6.2, 15.55, 44.3], [5.08, 17.43, 43.72], [6.22, 15.55, 42.04], [5.09, 17.43, 41.49], [3.99, 15.55, 39.54], [6.2, 15.55, 37.6], [5.08, 17.43, 37.05], [6.22, 15.55, 35.37], [5.09, 17.43, 34.81], [4.0, 15.54, 32.89], [6.21, 15.52, 30.89], [4.9, 17.24, 30.28], [2.89, 13.67, 48.87], [1.77, 15.55, 48.3], [0.67, 13.67, 46.3], [2.88, 13.67, 44.3], [1.76, 15.55, 43.72], [2.9, 13.67, 42.04], [1.77, 15.55, 41.49], [0.67, 13.67, 39.54], [2.89, 13.67, 37.6], [1.76, 15.55, 37.05], [2.9, 13.67, 35.37], [1.77, 15.54, 34.8], [0.69, 13.64, 32.89], [2.96, 13.68, 30.86], [1.75, 15.41, 30.52], [6.25, 0.5, 48.87], [5.13, 2.38, 48.3], [4.03, 0.5, 46.3], [6.24, 0.5, 44.3], [5.12, 2.38, 43.72], [6.26, 0.5, 42.04], [5.13, 2.38, 41.49], [4.03, 0.5, 39.54], [6.25, 0.5, 37.6], [5.12, 2.38, 37.05], [6.26, 0.5, 35.37], [5.13, 2.38, 34.82], [3.94, 0.49, 32.93], [5.56, 0.49, 30.7], [5.02, 2.63, 30.59], [2.88, 17.43, 48.87], [1.81, 0.5, 48.3], [0.66, 17.43, 46.3], [2.87, 17.43, 44.3], [1.81, 0.5, 43.72], [2.89, 17.44, 42.04], [1.82, 0.5, 41.49], [0.66, 17.43, 39.54], [2.88, 17.44, 37.6], [1.81, 0.5, 37.05], [2.89, 17.44, 35.37], [1.8, 0.5, 34.82], [0.58, 17.54, 32.73], [2.82, 17.26, 30.91], [3.18, 0.55, 29.94], [6.24, 4.26, 48.87], [5.12, 6.14, 48.3], [4.02, 4.26, 46.3], [6.23, 4.26, 44.3], [5.11, 6.15, 43.72], [6.25, 4.27, 42.04], [5.12, 6.15, 41.49], [4.02, 4.26, 39.54], [6.24, 4.27, 37.6], [5.11, 6.15, 37.05], [6.25, 4.27, 35.37], [5.13, 6.15, 34.84], [4.01, 4.34, 32.91], [6.27, 4.28, 31.08], [5.29, 6.22, 30.11], [2.92, 2.38, 48.87], [1.8, 4.26, 48.3], [0.7, 2.38, 46.3], [2.92, 2.38, 44.3], [1.8, 4.26, 43.72], [2.93, 2.38, 42.04], [1.81, 4.26, 41.49], [0.7, 2.38, 39.54], [2.92, 2.38, 37.6], [1.8, 4.26, 37.05], [2.93, 2.38, 35.37], [1.8, 4.26, 34.82], [0.68, 2.29, 32.81], [2.94, 2.54, 30.97], [1.7, 4.31, 30.52], [2.91, 6.15, 48.87], [1.79, 8.02, 48.3], [0.69, 6.15, 46.3], [2.91, 6.15, 44.3], [1.78, 8.03, 43.72], [2.92, 6.15, 42.04], [1.8, 8.03, 41.49], [0.69, 6.15, 39.54], [2.91, 6.15, 37.6], [1.78, 8.03, 37.05], [2.92, 6.15, 35.37], [1.81, 8.03, 34.82], [0.71, 6.17, 32.9], [2.92, 6.11, 30.86], [1.98, 8.02, 30.59]], "largest_force_eV_per_A": 0.027}, "notes_on_the_results": {"warnings": ["The joined cell has rearranged, moving an atom of O in Er₂O₂Se by 1.4 Å, and another search could end elsewhere."]}, "run_times": ["structure search with the learned potential PET-MAD and D3 (270 atoms): 403 s on 16 vCPUs (AMD EPYC).", "r²SCAN+rVV10 potentials and edges of a bulk crystal in our DFT code, 2 runs (5 to 20 atoms): 4 to 9 s each on 16 vCPUs (AMD EPYC).", "HSE06 band edges of a bulk crystal in our DFT code (20 atoms): 35 s on 60 vCPUs (AMD EPYC).", "HSE06 band edges of a bulk crystal in our DFT code (5 atoms): 28 s on 16 vCPUs (AMD EPYC).", "r²SCAN+rVV10 relaxation of a slab in our DFT code (270 atoms): 3,525 s on 60 vCPUs (Intel Xeon).", "r²SCAN+rVV10 single point of a slab in our DFT code (270 atoms): 681 s on 60 vCPUs (Intel Xeon).", "r²SCAN+rVV10 relaxation of a slab in our DFT code, 2 runs (120 to 150 atoms): 538 to 1,368 s each on 16 vCPUs (Intel Xeon).", "r²SCAN+rVV10 single point of a slab in our DFT code, 2 runs (120 to 150 atoms): 179 to 315 s each on 16 vCPUs (Intel Xeon)."]}